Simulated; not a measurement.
{"formula": "Ir8Pd", "space_group": "I4/mmm", "property": "plasma frequency and Fermi velocity", "method": {"name": "r²SCAN", "program": "The DFT code and BoltzTraP2 26.3.1", "known_error": "In our tests on 28 metals, its plasma frequencies missed the measured ones by 13% in the median and were mostly too high, most of all in the magnets Fe and FeSn, at 1.7 and 2.6 times the measured."}, "notes": ["BoltzTraP2 interpolated the bands from 2615 irreducible k-points. The sums over the Fermi surface are at 300 K, without spin–orbit coupling. The plasma frequency is Drude's, unscreened. All electrons are taken to have one mean free path λ, which isn't calculated. Correlations that make electrons heavier are left out."], "values": {"plasma_frequency_eV": 6.67, "rms_fermi_velocity_1e5_m_per_s": 5.04, "resistivity_times_mean_free_path_1e-16_ohm_m2": 5.96, "lowest_plasma_frequency_eV": 6.59, "highest_plasma_frequency_eV": 6.83, "resistivity_times_mean_free_path_along_best_axis_1e-16_ohm_m2": 5.61, "resistivity_times_mean_free_path_along_worst_axis_1e-16_ohm_m2": 6.15}, "structure": {"cell": {"a": 8.172, "c": 3.846}, "sites": [["Pd", "2a", 0, 0, 0], ["Ir", "8h", 0.3297, 0.3297, 0], ["Ir", "8i", 0.3358, 0, 0]], "relaxed_in": "r²SCAN", "starting_structure": "a guess, made by putting other elements into a known structure and scaling its cell"}, "ground_state": {"method": "r²SCAN", "program": "dft", "energy_above_hull_meV_per_atom": 51, "magnetic_order": "none"}, "notes_on_the_results": {"notes": ["The plasma frequency is 6.59 eV in the ab plane and 6.83 along c, with a root mean square of 6.67. On their own k-mesh, these sums have 0.96 states per eV and atom at the Fermi level.", "The resistivity times λ is 6.15 × 10⁻¹⁶ Ω m² in the ab plane and 5.61 along c, with a harmonic mean of 5.96."]}, "run_times": {"this_property": ["r²SCAN single point with band energies, 2 runs (9 atoms, 360 k-points): 20 s (bands at 78 k-points) and 27 s (bands at 159 k-points) on 4 vCPUs (AMD EPYC).", "r²SCAN single point with band energies, 9 runs (9 atoms, 360 k-points): from 11 s to 25 s (both of those: bands at 320 k-points) on 16 vCPUs (AMD EPYC), summing to 2.7 min.", "BoltzTraP2, band interpolation and Boltzmann transport, 5 runs (9 atoms): from 6 s (12 bands, 78 irreducible k-points) to 51 s (13 bands, 2,615 irreducible k-points) on 4 vCPUs (AMD EPYC), summing to 84 s.", "Together these used 51 vCPU-minutes."]}}